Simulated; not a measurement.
{"formula": "KSrSbS4", "space_group": "P2_1/m", "property": "orbital make-up of the electronic states", "method": {"name": "r²SCAN+rVV10, with Löwdin's projections of the states", "program": "our DFT code", "known_error": "In our tests on 61 crystals, our DFT code and VASP agreed within 0.05 eV on a centre and 1 point on a share nine times in ten, but another choice of orbitals often changes a share by 10 to 60% of itself, and typically moves a centre by 0.1 eV, or by 0.3 for an early metal's d and 0.7 for a metal's p."}, "notes": ["Our DFT code projects the states on free atoms' orbitals, made orthogonal by Löwdin's method, and our own script averages over energy, so counts and shares are approximate.", "A shell's centre is the mean energy of the middle 80% of its filled states, over all its element's atoms, and its marks are the means around their 10% and 90% points. Its count includes its share of the bonds, so a formally empty shell has one too.", "Energies are from the valence-band top, and states are counted down to −17 eV. A shell may have gaps between its marks, so its centre is a mean and needn't be a level. Weight in a distant band can pull a mark far out, and the centre too.", "The shares of the highest filled and the lowest empty state are means over any states that are degenerate with them. Those within 0.3 eV can differ, since a flatter band nearby can outweigh that state.", "The rest of the states lies in shells that aren't named, such as most elements' outer s, or in no orbital, as between the atoms. Most metals' empty p shells aren't projected on, so their neighbours' counts and shares take in part of that weight.", "The empty d shell of Sr is projected on for the shares, and not for the counts.", "The d shell of Sr is wide enough to take in part of the neighbours' states, so its weight in the filled states can be too high.", "These states are calculated without spin–orbit coupling, which would split Sb 5p.", "The remaining notes are on the crystal's structure and ground state.", "The gap in r²SCAN+rVV10 is typically 20 to 30% too narrow, by our tests."], "values": {"filled_shells": {"K 3p": {"electrons_per_atom": 6.0, "centre_eV": -12.79, "lower_mark_eV": -12.9, "upper_mark_eV": -12.6}, "Sb 5s": {"electrons_per_atom": 1.3, "centre_eV": -10.5, "lower_mark_eV": -13.8, "upper_mark_eV": -7.1}, "Sb 5p": {"electrons_per_atom": 2.6, "centre_eV": null, "lower_mark_eV": null, "upper_mark_eV": -3.2}, "S 3p": {"electrons_per_atom": 4.9, "centre_eV": -1.56, "lower_mark_eV": -4.2, "upper_mark_eV": -0.5}}, "shares_within_0.3_eV_of_the_valence_band_top_percent": {"S 3p": 95, "Sr 4d": 2, "the rest": 2}, "shares_within_0.3_eV_of_the_conduction_band_bottom_percent": {"S 3p": 54, "Sb 5s": 30, "Sr 4d": 4, "Sb 5p": 1, "the rest": 11}, "shares_of_the_highest_filled_state_percent": {"S 3p": 97, "Sr 4d": 1, "the rest": 2}, "shares_of_the_lowest_empty_state_percent": {"S 3p": 50, "Sb 5s": 23, "Sb 5p": 1, "Sr 4d": 1, "the rest": 25}}, "structure": {"cell": {"a": 7.032, "b": 6.906, "c": 8.589, "beta": 107.15}, "sites": [["K", "2e", 0.2388, 0.25, 0.4375], ["Sr", "2e", 0.2674, 0.25, 0.9414], ["Sb", "2e", 0.7211, 0.25, 0.8087], ["S", "2e", 0.9155, 0.25, 0.0813], ["S", "2e", 0.9183, 0.25, 0.6349], ["S", "4f", 0.4995, 0.0111, 0.236]], "relaxed_in": "r²SCAN+rVV10", "starting_structure": "a guess, made by putting other elements into a structure that a learned potential had relaxed, and scaling its cell"}, "ground_state": {"method": "r²SCAN+rVV10", "program": "our DFT code", "energy_above_hull_meV_per_atom": 25, "magnetic_order": "none"}, "notes_on_the_results": {"notes": ["Part of Sb 5p lies far down, among the s bands, which pull its lower mark down to −11.8 eV, and can pull its centre too, which comes out at −5.84 eV, so neither is given as a value.", "The highest energy at which K 3p holds most of the states is −12.70 eV, and the next band begins 0.75 eV above that."]}, "run_times": {"this_property": ["Our DFT code, r²SCAN+rVV10 single point with density of states, 2 runs (14 atoms, 48 k-points, 504-point k-mesh for the density of states): 53 s to 1.8 min each on 16 vCPUs (Intel Xeon).", "Of these, the runs added for the analysis of the shells (methods run: r²SCAN+rVV10) used 14 vCPU-minutes.", "Of these, the runs added for the analysis of the band edges (methods run: r²SCAN+rVV10) used 29 vCPU-minutes.", "A calculation may also rest on runs that weren't added for it."]}}